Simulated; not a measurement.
{"series": "added HCl (2/3 for each (1×1) cell), on bare (10-10) faces of the class: nitride", "what_changes": "the material, and with it the slab's cell and thickness", "about": "These values are gathered from the members' own records, and the series may have further members that aren't given here. A pair of members is compared in the methods that have both. The methods disagree on it if two put it in opposite orders, each by more than any stated margin, and it's otherwise too close to tell if one is within that margin. Signs are counted likewise. A percentage is null where the mean size is within the margin. Agreement between methods doesn't show that they're right.", "quantities": [{"quantity": "the mean energy of HCl(g) → HCl(surface, split or whole), in eV", "methods_and_checks": ["r²SCAN+rVV10, on the lowest structures that a search on learned potentials and DFT's relaxations found. A mean or a change counts from the starting surface. RPBE, rev-vdW-DF2 and HSE06 are single points on the r²SCAN+rVV10 structures and lattice, and of those only rev-vdW-DF2 has dispersion. The cell keeps the untreated lattice, so a modified layer can be strained. Energies have no zero-point, thermal or spin–orbit terms, and none is a barrier. These values haven't been checked against measurements."], "members": [{"member": "bare AlN(10-10), at 4.3 per nm²", "note": "The added atoms lie on the surface, and break none of its back bonds. Still whole: 0 of the 4 HCl.", "r²SCAN+rVV10": -3.58, "RPBE": -2.9, "rev-vdW-DF2": -3.32, "HSE06": -3.32}, {"member": "bare GaN(10-10), at 4.1 per nm²", "note": "The added atoms lie on the surface, and break none of its back bonds. Still whole: 0 of the 4 HCl.", "r²SCAN+rVV10": -3.25, "RPBE": -2.55, "rev-vdW-DF2": -2.98, "HSE06": -3.01}], "agreement": {"margin": 0.03, "all methods": {"on_each_member's_sign": {"agree": 2, "disagree": 0}, "on_each_pair's_order": {"agree": 1, "disagree": 0}}, "RPBE against r²SCAN+rVV10": {"on_each_member's_sign": {"agree": 2, "disagree": 0}, "on_each_pair's_order": {"agree": 1, "disagree": 0}, "mean_difference": 0.69, "mean_absolute_difference_as_percent_of_the_mean_size": 20.2, "mean_absolute_difference_in_changes_between_members_as_percent_of_their_mean_size": 6.1}, "rev-vdW-DF2 against r²SCAN+rVV10": {"on_each_member's_sign": {"agree": 2, "disagree": 0}, "on_each_pair's_order": {"agree": 1, "disagree": 0}, "mean_difference": 0.265, "mean_absolute_difference_as_percent_of_the_mean_size": 7.8, "mean_absolute_difference_in_changes_between_members_as_percent_of_their_mean_size": 3.0}, "HSE06 against r²SCAN+rVV10": {"on_each_member's_sign": {"agree": 2, "disagree": 0}, "on_each_pair's_order": {"agree": 1, "disagree": 0}, "mean_difference": 0.25, "mean_absolute_difference_as_percent_of_the_mean_size": 7.3, "mean_absolute_difference_in_changes_between_members_as_percent_of_their_mean_size": 6.1}}}, {"quantity": "the rise of the vacuum level over the slab's inside, in eV", "methods_and_checks": ["r²SCAN+rVV10, on the lowest structures that a search on learned potentials and DFT's relaxations found. A mean or a change counts from the starting surface. RPBE, rev-vdW-DF2 and HSE06 are single points on the r²SCAN+rVV10 structures and lattice, and of those only rev-vdW-DF2 has dispersion. The cell keeps the untreated lattice, so a modified layer can be strained. Energies have no zero-point, thermal or spin–orbit terms, and none is a barrier. These values haven't been checked against measurements."], "members": [{"member": "bare AlN(10-10), at 4.3 per nm²", "r²SCAN+rVV10": 1.67, "RPBE": 1.67, "rev-vdW-DF2": 1.55, "HSE06": 1.79}, {"member": "bare GaN(10-10), at 4.1 per nm²", "r²SCAN+rVV10": 1.33, "RPBE": 1.37, "rev-vdW-DF2": 1.22, "HSE06": 1.48}], "agreement": {"margin": 0.03, "all methods": {"on_each_member's_sign": {"agree": 2, "disagree": 0}, "on_each_pair's_order": {"agree": 1, "disagree": 0}}, "RPBE against r²SCAN+rVV10": {"on_each_member's_sign": {"agree": 2, "disagree": 0}, "on_each_pair's_order": {"agree": 1, "disagree": 0}, "mean_difference": 0.02, "mean_absolute_difference_as_percent_of_the_mean_size": 1.3, "mean_absolute_difference_in_changes_between_members_as_percent_of_their_mean_size": 11.8}, "rev-vdW-DF2 against r²SCAN+rVV10": {"on_each_member's_sign": {"agree": 2, "disagree": 0}, "on_each_pair's_order": {"agree": 1, "disagree": 0}, "mean_difference": -0.115, "mean_absolute_difference_as_percent_of_the_mean_size": 7.7, "mean_absolute_difference_in_changes_between_members_as_percent_of_their_mean_size": 2.9}, "HSE06 against r²SCAN+rVV10": {"on_each_member's_sign": {"agree": 2, "disagree": 0}, "on_each_pair's_order": {"agree": 1, "disagree": 0}, "mean_difference": 0.135, "mean_absolute_difference_as_percent_of_the_mean_size": 9.0, "mean_absolute_difference_in_changes_between_members_as_percent_of_their_mean_size": 8.8}}}]}